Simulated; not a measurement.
{"material": "amorphous Si₃₅Al₂₃Sc₂₃Y₁₉ oxynitride with 7% N", "family": "silicate, aluminate and oxynitride glasses", "design": {"Al": 23, "Mg": 0, "Sr": 0, "La": 0, "Y": 19, "Sc": 23, "Ta": 0, "Ti": 0, "nitrogen": 7}, "nominal_atomic_percent": {"Si": 13.37, "Al": 8.78, "Sc": 8.78, "Y": 7.26, "O": 57.48, "N": 4.33}, "method": "One small cell of this glass, which a learned potential quenched from the melt. r²SCAN in the DFT code relaxed the atoms without spin, in a cell whose volume the potential had set, and HSE06 was run on the result. A gap lies between a cell's highest filled and lowest empty levels at Γ, so tail and defect states count. The formation energy is from the elements' crystals and O₂ and N₂ molecules, with no correction. The quench is many orders of magnitude faster than any real melt's, and the glass has no hydrogen or pores, so a deposited film may be denser or lighter. This composition may crystallise, unmix or lose nitrogen when it is really melted.", "check_against_measurements": "None of these values has been checked against measurements.", "atoms_in_the_cell": {"Al": 7, "N": 4, "O": 46, "Sc": 7, "Si": 11, "Y": 6}, "shows_crystalline_order": false, "formation_energy_ev_per_atom": -3.152, "r2scan_gap_ev": 3.7, "hse06_gap_ev": 4.916, "relaxation": {"converged": true, "steps": 6, "energy_change_ev": -0.115, "largest_force_left_ev_per_angstrom": 0.059}, "structure_from_the_learned_potential": {"cubic_cell_side_angstrom": 10.107, "positions_angstrom": {"Al": [[7.527, 7.604, 2.62], [1.176, 9.739, 4.264], [8.664, 9.366, 0.335], [6.519, 0.106, 7.569], [3.943, 8.891, 5.547], [6.609, 3.442, 7.214], [9.972, 6.821, 9.092]], "N": [[7.79, 9.243, 6.545], [9.98, 3.219, 8.046], [5.468, 9.932, 5.777], [1.295, 5.785, 8.483]], "O": [[3.205, 0.602, 6.992], [1.044, 6.664, 4.201], [7.018, 8.181, 4.146], [9.629, 7.609, 7.5], [7.36, 8.939, 1.464], [9.51, 0.775, 0.678], [4.986, 3.071, 6.741], [2.054, 2.588, 5.56], [4.804, 1.55, 3.124], [3.438, 8.245, 9.523], [4.059, 7.309, 4.843], [0.769, 8.862, 2.803], [9.097, 6.883, 2.51], [6.455, 6.332, 2.049], [0.43, 9.028, 5.696], [3.761, 4.95, 9.951], [2.174, 0.218, 9.078], [4.996, 9.894, 8.524], [2.371, 3.128, 8.422], [7.63, 0.649, 4.193], [9.874, 0.35, 7.758], [7.899, 2.928, 0.34], [8.443, 5.971, 9.373], [9.985, 8.274, 10.089], [0.405, 4.605, 5.698], [6.18, 3.916, 2.096], [7.449, 9.887, 9.237], [5.853, 7.134, 9.222], [5.612, 5.122, 4.477], [1.016, 3.882, 0.409], [8.971, 2.428, 5.709], [3.114, 8.247, 7.1], [0.24, 1.076, 3.939], [5.048, 5.994, 6.907], [2.866, 9.867, 4.539], [7.068, 1.837, 7.751], [4.254, 9.51, 1.535], [2.958, 5.067, 5.456], [4.87, 1.75, 0.617], [6.292, 4.407, 8.724], [1.536, 6.822, 1.56], [8.638, 2.677, 3.049], [7.931, 4.548, 6.671], [1.602, 3.912, 3.257], [3.976, 5.388, 2.582], [2.384, 1.165, 1.773]], "Sc": [[2.459, 5.072, 1.465], [8.683, 1.703, 9.036], [7.246, 4.795, 0.426], [5.613, 8.862, 0.118], [3.902, 6.478, 8.698], [1.487, 1.539, 7.486], [7.018, 6.269, 7.881]], "Si": [[6.944, 9.465, 5.087], [1.127, 4.134, 8.872], [5.53, 5.207, 2.823], [4.004, 0.993, 1.814], [4.45, 5.858, 5.379], [9.381, 3.757, 6.559], [3.365, 9.527, 8.236], [0.526, 7.214, 2.806], [9.413, 9.147, 6.901], [1.769, 4.031, 4.866], [8.895, 1.692, 4.295]], "Y": [[4.122, 1.691, 5.261], [4.426, 3.073, 9.019], [1.893, 9.11, 0.812], [6.833, 1.874, 1.995], [1.353, 6.843, 6.271], [0.489, 2.341, 1.907]]}}, "structure_relaxed_by_dft": {"cubic_cell_side_angstrom": 10.107, "positions_angstrom": {"Al": [[7.534, 7.604, 2.619], [1.187, 9.749, 4.249], [8.677, 9.351, 0.326], [6.523, 0.104, 7.567], [3.969, 8.861, 5.505], [6.607, 3.428, 7.23], [9.97, 6.838, 9.073]], "N": [[7.829, 9.324, 6.516], [9.957, 3.238, 8.067], [5.472, 9.923, 5.773], [1.301, 5.803, 8.471]], "O": [[3.232, 0.66, 7.037], [1.03, 6.683, 4.213], [7.035, 8.199, 4.142], [9.659, 7.659, 7.498], [7.366, 8.902, 1.431], [9.487, 0.783, 0.676], [5.002, 3.06, 6.739], [2.012, 2.557, 5.577], [4.812, 1.534, 3.134], [3.451, 8.228, 9.507], [4.052, 7.271, 4.834], [0.758, 8.864, 2.793], [9.097, 6.869, 2.493], [6.439, 6.351, 2.061], [0.456, 9.058, 5.697], [3.726, 4.933, 9.946], [2.188, 0.195, 9.088], [5.007, 9.885, 8.538], [2.348, 3.138, 8.431], [7.613, 0.686, 4.164], [9.894, 0.373, 7.794], [7.921, 2.948, 0.357], [8.426, 5.992, 9.345], [10.008, 8.277, 10.082], [0.387, 4.603, 5.698], [6.173, 3.943, 2.069], [7.453, 9.863, 9.222], [5.829, 7.108, 9.198], [5.606, 5.113, 4.467], [0.997, 3.897, 0.416], [8.966, 2.414, 5.719], [3.138, 8.28, 7.081], [0.232, 1.078, 3.924], [5.006, 5.955, 6.911], [2.881, 9.854, 4.531], [7.073, 1.834, 7.776], [4.255, 9.503, 1.523], [2.955, 5.02, 5.444], [4.884, 1.753, 0.633], [6.299, 4.391, 8.749], [1.53, 6.801, 1.575], [8.656, 2.711, 3.056], [7.914, 4.535, 6.667], [1.607, 3.891, 3.271], [3.973, 5.408, 2.58], [2.399, 1.169, 1.767]], "Sc": [[2.45, 5.063, 1.498], [8.677, 1.707, 9.04], [7.273, 4.787, 0.428], [5.623, 8.844, 0.104], [3.871, 6.461, 8.693], [1.504, 1.538, 7.496], [6.973, 6.227, 7.899]], "Si": [[6.956, 9.485, 5.078], [1.111, 4.153, 8.879], [5.52, 5.225, 2.818], [4.018, 0.982, 1.818], [4.434, 5.821, 5.379], [9.37, 3.751, 6.568], [3.381, 9.529, 8.233], [0.525, 7.221, 2.81], [9.444, 9.192, 6.9], [1.748, 4.002, 4.885], [8.897, 1.704, 4.286]], "Y": [[4.113, 1.673, 5.272], [4.396, 3.036, 9.015], [1.93, 9.089, 0.818], [6.826, 1.914, 2.032], [1.346, 6.882, 6.27], [0.486, 2.329, 1.904]]}}, "run_times": ["a learned potential's quench at 7 K/ps in LAMMPS, 4 melts to a run, 4 runs (398 atoms): 4,810 to 4,931 s each on 4 vCPUs (AMD EPYC).", "a learned potential's quench of 6 small cells in LAMMPS (81 atoms): 224 s on 4 vCPUs (AMD EPYC).", "r²SCAN relaxation, 6 runs (79 to 81 atoms): 22 to 122 s each on 16 vCPUs (AMD EPYC, Intel Xeon).", "r²SCAN single point, 6 runs (79 to 81 atoms): 7 to 13 s each on 16 vCPUs (AMD EPYC, Intel Xeon).", "HSE06 single point, 6 runs (79 to 81 atoms): 15 to 28 s each on 16 vCPUs (AMD EPYC, Intel Xeon)."]}